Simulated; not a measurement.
{"property": "ideal tensile strength", "host": "TiN", "host_structure": "rock-salt", "load": "tension along [1 0 0]", "guest": "Si on 1 of 8 N sites", "cell": "Ti8N7Si", "series": ["The ideal strength of rock-salt TiN in tension along [1 0 0], with a guest on 1 of 8 N sites", "The ideal strength of rock-salt TiN in tension along [1 0 0], by its share of Si on N sites"], "definition": "The crystal is stretched along [1 0 0], which is z, with its atoms and the other five stresses relaxed. The x axis is along [0 1 0]. The guests form an ordered, neutral superlattice, whether or not so much would dissolve. Its planes of guests can set the peak, so a random solution's strength may be quite different. The ideal strength is the first peak of the true stress against the engineering strain, along a path that keeps the cell's periodicity and the symmetry that the load leaves. It is an upper bound for a crystal with no defects, and real ones usually fail far below it.", "method": "r²SCAN, PBEsol and RPBE each relaxed the crystal and followed its own path, in VASP 6.6.1 (a patched build), in a cell of 16 atoms with 729 k-points and Methfessel–Paxton smearing of 0.2 eV. All values are from plane waves to 600 eV and the PAW datasets Ti_sv_GW, N_GW_new and Si. Stresses were corrected for the basis's Pulay stress. An optimiser of ours relaxed whatever the load's symmetry leaves free, until what was left should change the stress by about 1% or 0.02 GPa, though a point, even the peak, can be some 6% high where the crystal is about to give way. The highest point was then nudged, within that symmetry, and relaxed again more tightly. A fall of under 2% or 0.12 GPa isn't counted as a peak. The peak is the highest calculated point, so its strain can be off by half a step, and its stress can be about 2% low. The runs had no spin, and at the highest stress a start from parallel moments found no lower state. With no load, the cell was also relaxed from a shake, which found nothing over 0.015 eV lower. The pure host that it's compared with was followed in the same supercell, with only the symmetry of the guest's site, so that it too can give way by a soft phonon that those allow. The pure host's path, on its own usual k-mesh, was tested near its highest stress, and further back if it was unstable there. The test took the phonons by finite displacements (Phonopy), at the 16 wavevectors of a supercell of 32 atoms with 216 k-points, and long waves in every direction from the elastic constants under that stress. It misses instabilities at other wavevectors, and any that has healed by that strain. Wavevectors are in the conventional cell's reciprocal vectors. There is no spin–orbit coupling, zero-point motion or temperature.", "known_errors": "Values of this sort haven't been checked against measurements. In a sample of cases, a finer k-mesh with less smearing moved most peaks by under 1%, but several metals' by up to 7%. Where a curve pauses, the mesh can also decide whether that pause counts as the first peak, and so change the value severalfold. Single points in a second code, our DFT code, on the same structures gave most peak stresses within 2%, and all over 1 GPa within 6%. A metal's first slope is less certain than its peak. In tests of a metal with a guest, the finer mesh moved changes from the pure host of under 20% by up to 2 percentage points, so a smaller change means little.", "peak_stress_GPa": {"r2SCAN": 29.1, "PBEsol": 31.0, "RPBE": 24.5}, "strain_at_the_peak_percent": {"r2SCAN": 15.0, "PBEsol": 15.0, "RPBE": 15.0}, "how_the_path_ends": {"r2SCAN, PBEsol and RPBE": "The stress passes through a smooth peak."}, "earlier_instability": "Whether a distortion that the path forbids sets in earlier wasn't tested. In r²SCAN, in the pure host, the path becomes unstable at about 7.6% strain and 28.1 GPa, which is 83% of its highest stress of 34.1 in its own cell, by a soft phonon at q = (0.5, 0, -0.5). So the guest's cell may not reach its peak either.", "pure_host_peak_stress_on_the_same_k_points_GPa": {"r2SCAN": 31.8, "PBEsol": 33.2, "RPBE": 26.4}, "agreement_on_the_change": "The methods agree on the sign. They span 1.7 percentage points, or 23% of their mean size.", "unstrained_crystal": {"space_group": "Fm-3m (225)", "conventional_cell_to_which_the_indices_refer_as_a_mean_over_the_supercell": {"r2SCAN": {"a_ang": 4.35}, "PBEsol": {"a_ang": 4.319}, "RPBE": {"a_ang": 4.393}}, "volume_that_the_guest_adds_good_to_about_1_r2SCAN_ang3": 13.0, "structure_r2SCAN": {"cell_ang": [[4.35, 4.35, 0.0], [-4.35, 0.0, 4.35], [0.0, -4.35, 4.35]], "atoms_ang": ["Ti 0.000 0.000 0.000", "Ti 2.175 -0.138 2.175", "N 0.000 -2.175 4.350", "Ti -0.138 2.175 2.175", "N -2.175 0.000 4.350", "Ti -2.175 -2.175 4.488", "N 0.000 0.000 6.524", "Ti 2.175 2.175 -0.138", "N 0.000 0.000 2.175", "Ti 0.138 -2.175 2.175", "N 2.175 0.000 4.350", "Ti -2.175 0.138 2.175", "N 0.000 2.175 4.350", "Ti 0.000 0.000 4.350", "N -2.175 -2.175 6.524", "Si 2.175 2.175 2.175"]}}, "path_r2SCAN": {"columns": ["strain_percent", "stress_GPa", "energy_meV_per_atom", "volume_change_percent", "strain_along_x_percent", "strain_along_y_percent", "the_Ti–N_bond_that_stretches_most_ang"], "rows": ["0.0 | 0.0 | 0.0 | 0.0 | 0.0 | 0.0 | 2.036", "1.0 | 4.53 | 1.5 | 0.6 | -0.2 | -0.2 | 2.058", "2.5 | 10.4 | 8.8 | 1.6 | -0.4 | -0.4 | 2.091", "5.0 | 18.1 | 31.8 | 3.3 | -0.8 | -0.8 | 2.147", "7.5 | 23.5 | 64.9 | 4.9 | -1.2 | -1.2 | 2.201", "10.0 | 27.0 | 104.8 | 6.6 | -1.5 | -1.5 | 2.26", "12.5 | 28.8 | 148.4 | 8.4 | -1.9 | -1.9 | 2.33", "15.0 | 29.1 | 193.2 | 10.1 | -2.2 | -2.2 | 2.424", "17.5 | 28.6 | 237.8 | 11.8 | -2.5 | -2.5 | 2.537", "20.0 | 26.9 | 280.3 | 13.5 | -2.7 | -2.7 | 2.691"]}, "path_PBEsol_strain_percent_and_stress_GPa": "0.0 0.0; 1.0 4.77; 2.5 11.0; 5.0 19.1; 7.5 24.9; 10.0 28.7; 12.5 30.5; 15.0 31.0; 17.5 30.9; 20.0 30.1", "path_RPBE_strain_percent_and_stress_GPa": "0.0 0.0; 1.0 3.94; 2.5 9.04; 5.0 15.7; 7.5 20.3; 10.0 23.2; 12.5 24.4; 15.0 24.5; 17.5 24.1; 20.0 22.4", "at_the_highest_stress_r2SCAN": {"space_group": "I4/mmm (139)", "stresses_xx_yy_zz_yz_xz_xy_GPa_tension_positive": [-0.03, -0.03, 29.1, 0.0, 0.0, 0.0], "bonds_in_the_cell_with_their_lengths_unstrained_and_here_ang": ["2 Ti–N: 2.04 to 2.42", "4 Ti–N: 2.17 to 2.50", "8 Ti–N: 2.18 to 2.51", "2 Ti–Si: 2.31 to 2.58", "4 Ti–Si: 2.31 to 2.28", "8 Ti–N: 2.17 to 2.13", "16 Ti–N: 2.18 to 2.13", "4 Ti–N: 2.04 to 1.97"], "structure": {"cell_ang": [[4.255, 4.255, 0.0], [-4.255, 0.0, 5.002], [0.0, -4.255, 5.002]], "atoms_ang": ["Ti 0.000 0.000 0.000", "Ti 2.128 -0.153 2.501", "N 0.000 -2.128 5.002", "Ti -0.153 2.128 2.501", "N -2.128 0.000 5.002", "Ti -2.128 -2.128 5.079", "N 0.000 0.000 7.503", "Ti 2.128 2.128 -0.077", "N 0.000 0.000 2.501", "Ti 0.153 -2.128 2.501", "N 2.128 0.000 5.002", "Ti -2.128 0.153 2.501", "N 0.000 2.128 5.002", "Ti 0.000 0.000 5.002", "N -2.128 -2.128 7.503", "Si 2.128 2.128 2.501"]}}, "run_times": ["r²SCAN relaxation of the crystal, in VASP, 2 runs (2 atoms): 29 to 165 s each on 16 vCPUs (AMD EPYC).", "r²SCAN relaxations of the crystal with its guest, in VASP (16 atoms): 2,063 s on 32 vCPUs (AMD EPYC).", "r²SCAN relaxations along the path, in VASP, 9 runs (16 atoms): 441 to 1,695 s each on 32 vCPUs (AMD EPYC, Intel Xeon).", "r²SCAN relaxations along the path, in VASP (2 atoms): 440 s on 16 vCPUs (AMD EPYC).", "r²SCAN phonons and stiffness of the unstrained crystal, in VASP (32 atoms): 1,745 s on 32 vCPUs (AMD EPYC).", "r²SCAN phonons and stiffness of the strained crystal, in VASP, 3 runs (32 atoms): 2,077 to 3,383 s each on 32 vCPUs (AMD EPYC, Intel Xeon).", "r²SCAN relaxation of the crystal, in VASP (16 atoms): 159 s on 32 vCPUs (AMD EPYC).", "r²SCAN single point at the peak, and a trial of moments, in VASP (16 atoms): 1,019 s on 32 vCPUs (AMD EPYC).", "PBEsol relaxation of the crystal, in VASP, 2 runs (16 atoms): 317 to 318 s each on 32 vCPUs (Intel Xeon).", "PBEsol relaxations along the path, in VASP, 5 runs (16 atoms): 733 to 1,485 s each on 32 vCPUs (AMD EPYC, Intel Xeon).", "RPBE relaxation of the crystal, in VASP, 2 runs (16 atoms): 172 to 287 s each on 32 vCPUs (AMD EPYC).", "RPBE relaxations along the path, in VASP, 6 runs (16 atoms): 774 to 1,350 s each on 32 vCPUs (AMD EPYC, Intel Xeon)."]}